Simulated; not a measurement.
{"property": "nucleation of a metal on a surface: a small cluster, flat against heaped", "metal": "Fe", "atoms": 4, "substrate": "graphene", "series": ["Fe clusters on graphene, by the number of atoms", "Clusters of 4 atoms on graphene, by the metal", "Clusters of 4 Fe atoms, by the substrate"], "slab": "It's one free-standing layer. Its cell has 50 atoms.", "method": "Plane-wave PAW DFT, with a dipole correction, a 4×4 k-mesh and 0.05 eV of Gaussian smearing, from which the energies are extrapolated to none. r²SCAN+rVV10 (cutoff 510 eV) chose the structures. PBEsol (420 eV) and rev-vdW-DF2 (420 eV) relaxed those again wherever they give a value, with no wider search. Each of these has its own lattice constant. In the DFT code each final energy had a search for lower electronic states with collinear spins, which doesn't try every magnetic order. There is no spin–orbit, zero-point or thermal term, and no vibrations were calculated. The free atom is in each method's lowest state, which needn't be the real atom's.", "search": "The learned potentials PET-MAD-S v1.6.0 and PET-OMat-S v1.0.0 (with D3) and a third one relaxed 450 random, grown and altered starts, and any that split or came within 4.3 Å of its periodic image was dropped. r²SCAN+rVV10 at 450 eV on a 2×2 k-mesh shifted off Γ began to relax 16 of their low structures, and went on with 8, of which 4 had the full settings. A potential also chose some of the relaxations' steps, but every structure here ends on DFT's own forces (at most 0.06 eV/Å, or 0.08 in the other relaxed methods).", "definitions": "A cluster is heaped if an atom sits on top of others, or stands over 1.2 Å above one and clearly further from the slab, so an upright one counts. Any other is called flat, and can be tilted, puckered or even three-dimensional. Either may be a saddle. One under which a bond of the slab has parted counts apart, as reacted. Reactions, alloying and defects weren't searched for. But for their difference, the energies are of the lower of flat and heaped, and a positive binding is a gain.", "known_errors": "This method missed our own marks against measurements. In r²SCAN+rVV10, dimers' binding on metals had a median error of 47% (0.09 eV; always guessing the measured median gives 34%), too strong in 6 of 14, with the right sign in 10 of 11 changes over 0.1 eV. Lone atoms' binding, nearly all on metals, had a median error of 26% (0.53 eV; always guessing the measured median gives 15%), too strong in 21 of 26, with the right sign in 48 of 62 changes over 0.1 eV. Whether the flat cluster of six is the lower gave the observed wetting in 50 of 59 pairs, and wrongly said 'wets' in 9 and 'does not wet' in 0, while guessing that metals alone are wetted gets 50. No nitride, silica or passivated face was among these. A search of twice the effort from another seed, on 25 random pairs of this sort, ended over 0.1 eV lower for 8 of 129 structures and as much higher for 1 (by at most 1.2 eV, or 11% of that one's binding against free atoms). It found 6 forms that the first hadn't, and missed 3. With a denser mesh (and a metal one layer thicker) or a wider sheet, the binding per atom of 12 clusters of four against free atoms moved by at most 0.09 eV (2%). Heaped less flat moved by at most 0.11 eV (10% of its mean size), but for one case whose new search missed the lowest heap, by 2.0 eV.", "energies_eV": {"heaped less flat, for the whole cluster (positive if flat is lower)": {"r²SCAN+rVV10": -0.76, "PBEsol": -1.16}, "binding per atom, against lone adatoms": {"r²SCAN+rVV10": 1.54, "PBEsol": 1.57, "rev-vdW-DF2": 1.65}, "binding of the last atom, against a lone adatom": {"r²SCAN+rVV10": 2.4, "PBEsol": 2.55, "rev-vdW-DF2": 2.49}, "energy per atom over the bulk metal": {"r²SCAN+rVV10": 2.69, "PBEsol": 2.64, "rev-vdW-DF2": 2.52}, "binding per atom, against free atoms": {"r²SCAN+rVV10": 2.19, "PBEsol": 3.02, "rev-vdW-DF2": 2.51}, "binding against two clusters, of 2 and 2 atoms": {"r²SCAN+rVV10": 3.09, "PBEsol": 3.87, "rev-vdW-DF2": 3.15}}, "agreement_on_the_sign": {"heaped less flat, for the whole cluster (positive if flat is lower)": "all 2 methods agree", "binding per atom, against lone adatoms": "all 3 methods agree"}, "changes_of_form": ["In rev-vdW-DF2 the flat cluster became heaped."], "structures_in_r²SCAN+rVV10": {"surface_cell_ang": [[12.27, 0.0], [6.14, 10.63]], "flat": {"shape": "planar", "raised_atoms": 0, "distances_between_neighbours_ang": [2.18, 2.41, 2.41, 2.41, 2.41], "each_atom's_nearest_in_the_slab_ang": ["C 2.38, C 2.72, C 2.74", "C 2.46, C 2.78, C 2.80", "C 2.23, C 2.24, C 2.37, C 2.37, C 2.53, C 2.53", "C 2.23, C 2.23, C 2.35, C 2.35, C 2.48, C 2.49"], "heights_over_the_clean_slab's_highest_atom_but_H_ang": [2.28, 2.34, 1.82, 1.79], "largest_move_of_a_slab_atom_but_H_ang": 0.13, "bader_charge_e": 1.23, "atoms'_Hirshfeld_moments_muB": [3.3, 3.3, 3.2, 3.2], "moment_of_the_cell_muB": 12.8, "work_function_eV": 3.78, "binding_within_the_cluster_lifted_off_and_frozen_eV": 6.62, "binding_of_that_frozen_cluster_to_the_slab_eV": 1.4, "distance_to_its_periodic_image_ang": 8.1, "atoms_from_its_middle_ang": ["Fe -0.95 0.55 0.22", "Fe 0.94 -0.54 0.28", "Fe -1.04 -1.81 -0.24", "Fe 1.05 1.80 -0.27"], "nearest_slab_atoms_ang": ["C -0.01 1.40 -2.19", "C 1.23 0.69 -2.19", "C -1.24 -0.73 -2.18", "C 0.00 -1.45 -2.19", "C 2.46 1.40 -2.10", "C -0.01 2.83 -2.10", "C -2.47 -1.44 -2.09", "C 0.00 -2.87 -2.10", "C -1.25 0.70 -2.14", "C 1.23 -0.74 -2.15", "C 2.45 2.82 -2.04", "C 1.22 3.53 -2.05", "C -2.47 -2.86 -2.04", "C -1.24 -3.57 -2.04", "C -2.47 1.40 -2.09", "C 2.46 -1.44 -2.09", "C 3.69 0.68 -2.07", "C -1.24 3.53 -2.07"]}, "heaped": {"shape": "three-dimensional", "raised_atoms": 1, "distances_between_neighbours_ang": [2.3, 2.3, 2.31, 2.32, 2.32, 2.32], "each_atom's_nearest_in_the_slab_ang": ["C 2.33, C 2.33, C 2.33, C 2.33, C 2.35, C 2.39", "C 2.31, C 2.31, C 2.33, C 2.33, C 2.36, C 2.36", "C 3.87", "C 2.33, C 2.33, C 2.34, C 2.34, C 2.35, C 2.38"], "heights_over_the_clean_slab's_highest_atom_but_H_ang": [1.78, 1.76, 3.67, 1.78], "largest_move_of_a_slab_atom_but_H_ang": 0.2, "bader_charge_e": 1.3, "atoms'_Hirshfeld_moments_muB": [2.7, 2.7, 3.1, 2.7], "moment_of_the_cell_muB": 10.8, "work_function_eV": 3.15, "binding_within_the_cluster_lifted_off_and_frozen_eV": 7.62, "binding_of_that_frozen_cluster_to_the_slab_eV": 1.16, "distance_to_its_periodic_image_ang": 10.0, "atoms_from_its_middle_ang": ["Fe 0.00 1.33 -0.47", "Fe -1.15 -0.66 -0.49", "Fe 0.00 0.00 1.42", "Fe 1.15 -0.67 -0.47"], "nearest_slab_atoms_ang": ["C -1.25 0.71 -2.34", "C -0.01 -1.44 -2.34", "C 1.23 0.71 -2.34", "C -2.48 -0.01 -2.28", "C -1.25 -2.15 -2.28", "C 1.23 2.14 -2.28", "C -1.24 2.14 -2.27", "C 2.47 -0.01 -2.28", "C 1.23 -2.15 -2.27", "C -0.01 2.85 -2.27", "C 2.46 -1.43 -2.27", "C -2.48 -1.43 -2.27", "C -0.01 -0.01 -2.45", "C 2.46 2.84 -2.25", "C 3.69 0.71 -2.25", "C -3.70 0.71 -2.24", "C -2.47 2.84 -2.24", "C -1.24 -3.57 -2.24", "C 1.22 -3.56 -2.24"]}}, "lone_adatom": {"binding_against_the_free_atom_eV": {"r²SCAN+rVV10": 0.65, "PBEsol": 1.45, "rev-vdW-DF2": 0.86}, "in_r²SCAN+rVV10": {"each_atom's_nearest_in_the_slab_ang": ["C 2.36, C 2.36, C 2.40, C 2.40, C 2.40, C 2.40"], "heights_over_the_clean_slab's_highest_atom_but_H_ang": [1.91], "largest_move_of_a_slab_atom_but_H_ang": 0.03, "bader_charge_e": 0.33, "atoms'_Hirshfeld_moments_muB": [3.9], "moment_of_the_cell_muB": 4.0, "work_function_eV": 4.28}}, "free_atom's_unpaired_electrons": {"r²SCAN+rVV10": 4.0, "PBEsol": 4.0, "rev-vdW-DF2": 4.0}, "bulk_metal_cohesive_energy_eV": {"r²SCAN+rVV10": 4.88, "PBEsol": 5.66, "rev-vdW-DF2": 5.03}, "clean_slab_in_r²SCAN+rVV10": {"work_function_eV": 4.27}, "other_runs": "Those of the lone adatom, the clean slab and the other references are in this pair's record of two atoms, and each smaller cluster's in its own.", "run_times": ["relaxations with a learned potential, and not DFT, 5 runs (54 atoms): 1 to 17 s each on one shared H100.", "search for a cluster's structures on the learned potential PET-MAD-S v1.6.0 (54 atoms): 336 s on 8 vCPUs (AMD EPYC).", "search for a cluster's structures on the learned potential PET-OMat-S v1.0.0 (54 atoms): 273 s on 8 vCPUs (AMD EPYC).", "r²SCAN+rVV10 points of a first look at a cluster, in the DFT code, 7 runs (54 atoms): 85 to 226 s each on 8 vCPUs (AMD EPYC, AMD EPYC 9755, Intel Xeon).", "r²SCAN+rVV10 points of a first look at a cluster (first steps chosen on PET-MAD-S v1.6.0, corrected to them), in the DFT code, 5 runs (54 atoms): 81 to 130 s each on 8 vCPUs (AMD EPYC, AMD EPYC 9755, Intel Xeon).", "r²SCAN+rVV10 points of a first look at a cluster (first steps chosen on PET-OMat-S v1.0.0, corrected to them), in the DFT code, 4 runs (54 atoms): 88 to 239 s each on 8 vCPUs (AMD EPYC, AMD EPYC 9755, Intel Xeon).", "r²SCAN+rVV10 points that relax a cluster (first steps chosen on PET-OMat-S v1.0.0, corrected to them), in the DFT code, 2 runs (54 atoms): 88 to 684 s each on 8 vCPUs (Intel Xeon).", "r²SCAN+rVV10 points that relax a cluster, in the DFT code, 4 runs (54 atoms): 100 to 308 s each on 8 vCPUs (AMD EPYC 9755, Intel Xeon).", "r²SCAN+rVV10 points that relax a cluster (first steps chosen on PET-MAD-S v1.6.0, corrected to them), in the DFT code, 2 runs (54 atoms): 375 to 564 s each on 8 vCPUs (AMD EPYC, AMD EPYC 9755).", "r²SCAN+rVV10 points that relax a cluster, with the search for lower states, in the DFT code, 2 runs (54 atoms): 585 to 683 s each on 16 vCPUs (AMD EPYC, AMD EPYC 9755).", "r²SCAN+rVV10 points that relax a cluster, with the search for lower states (first steps chosen on PET-OMat-S v1.0.0, corrected to them), in the DFT code (54 atoms): 668 s on 16 vCPUs (Intel Xeon 6975P-C).", "r²SCAN+rVV10 points that relax a cluster, with the search for lower states (first steps chosen on PET-MAD-S v1.6.0, corrected to them), in the DFT code (54 atoms): 1,442 s on 16 vCPUs (AMD EPYC).", "PBEsol points that relax a cluster, with the search for lower states, in the DFT code, 2 runs (54 atoms): 357 to 521 s each on 16 vCPUs (AMD EPYC 9755, Intel Xeon).", "rev-vdW-DF2 points that relax a cluster, with the search for lower states, in the DFT code, 4 runs (54 atoms): 255 to 719 s each on 16 vCPUs (AMD EPYC, Intel Xeon, Intel Xeon 6975P-C, Intel Xeon Platinum 8259CL).", "r²SCAN+rVV10 single points of a cluster lifted off its slab, with the search for lower states, in the DFT code, 2 runs (4 atoms): 218 to 315 s each on 8 vCPUs (AMD EPYC)."]}